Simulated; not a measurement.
{"series": "added HF (1/6 for each (1×1) cell), on bare (10-10) faces of the class: nitride", "what_changes": "the material, and with it the slab's cell and thickness", "about": "These values are gathered from the members' own records, and the series may have further members that aren't given here. A pair of members is compared in the methods that have both. The methods disagree on it if two put it in opposite orders, each by more than any stated margin, and it's otherwise too close to tell if one is within that margin. Signs are counted likewise. A percentage is null where the mean size is within the margin. Agreement between methods doesn't show that they're right.", "quantities": [{"quantity": "the mean energy of HF(g) → HF(surface, split or whole), in eV", "methods_and_checks": ["r²SCAN+rVV10, on the lowest structures that a search on learned potentials and DFT's relaxations found. A mean or a change counts from the starting surface. RPBE, rev-vdW-DF2 and HSE06 are single points on the r²SCAN+rVV10 structures and lattice, and of those only rev-vdW-DF2 has dispersion. The cell keeps the untreated lattice, so a modified layer can be strained. Energies have no zero-point, thermal or spin–orbit terms, and none is a barrier. These values haven't been checked against measurements."], "members": [{"member": "bare AlN(10-10), at 1.1 per nm²", "note": "The added atoms lie on the surface, and break none of its back bonds. Still whole: 0 of the 1 HF.", "r²SCAN+rVV10": -3.68, "RPBE": -3.13, "rev-vdW-DF2": -3.42, "HSE06": -3.47}, {"member": "bare GaN(10-10), at 1.0 per nm²", "note": "The added atoms lie on the surface, and break none of its back bonds. Still whole: 0 of the 1 HF.", "r²SCAN+rVV10": -2.81, "RPBE": -2.26, "rev-vdW-DF2": -2.53, "HSE06": -2.62}], "agreement": {"margin": 0.03, "all methods": {"on_each_member's_sign": {"agree": 2, "disagree": 0}, "on_each_pair's_order": {"agree": 1, "disagree": 0}}, "RPBE against r²SCAN+rVV10": {"on_each_member's_sign": {"agree": 2, "disagree": 0}, "on_each_pair's_order": {"agree": 1, "disagree": 0}, "mean_difference": 0.55, "mean_absolute_difference_as_percent_of_the_mean_size": 16.9, "mean_absolute_difference_in_changes_between_members_as_percent_of_their_mean_size": 0.0}, "rev-vdW-DF2 against r²SCAN+rVV10": {"on_each_member's_sign": {"agree": 2, "disagree": 0}, "on_each_pair's_order": {"agree": 1, "disagree": 0}, "mean_difference": 0.27, "mean_absolute_difference_as_percent_of_the_mean_size": 8.3, "mean_absolute_difference_in_changes_between_members_as_percent_of_their_mean_size": 2.3}, "HSE06 against r²SCAN+rVV10": {"on_each_member's_sign": {"agree": 2, "disagree": 0}, "on_each_pair's_order": {"agree": 1, "disagree": 0}, "mean_difference": 0.2, "mean_absolute_difference_as_percent_of_the_mean_size": 6.2, "mean_absolute_difference_in_changes_between_members_as_percent_of_their_mean_size": 2.3}}}, {"quantity": "the rise of the vacuum level over the slab's inside, in eV", "methods_and_checks": ["r²SCAN+rVV10, on the lowest structures that a search on learned potentials and DFT's relaxations found. A mean or a change counts from the starting surface. RPBE, rev-vdW-DF2 and HSE06 are single points on the r²SCAN+rVV10 structures and lattice, and of those only rev-vdW-DF2 has dispersion. The cell keeps the untreated lattice, so a modified layer can be strained. Energies have no zero-point, thermal or spin–orbit terms, and none is a barrier. These values haven't been checked against measurements."], "members": [{"member": "bare AlN(10-10), at 1.1 per nm²", "r²SCAN+rVV10": 0.46, "RPBE": 0.45, "rev-vdW-DF2": 0.43, "HSE06": 0.49}, {"member": "bare GaN(10-10), at 1.0 per nm²", "r²SCAN+rVV10": 0.45, "RPBE": 0.45, "rev-vdW-DF2": 0.43, "HSE06": 0.49}], "agreement": {"margin": 0.03, "all methods": {"on_each_member's_sign": {"agree": 2, "disagree": 0}, "on_each_pair's_order": {"agree": 0, "disagree": 0, "too_close_to_tell": 1}}, "RPBE against r²SCAN+rVV10": {"on_each_member's_sign": {"agree": 2, "disagree": 0}, "on_each_pair's_order": {"agree": 0, "disagree": 0, "too_close_to_tell": 1}, "mean_difference": -0.005, "mean_absolute_difference_as_percent_of_the_mean_size": 1.1, "mean_absolute_difference_in_changes_between_members_as_percent_of_their_mean_size": null}, "rev-vdW-DF2 against r²SCAN+rVV10": {"on_each_member's_sign": {"agree": 2, "disagree": 0}, "on_each_pair's_order": {"agree": 0, "disagree": 0, "too_close_to_tell": 1}, "mean_difference": -0.025, "mean_absolute_difference_as_percent_of_the_mean_size": 5.5, "mean_absolute_difference_in_changes_between_members_as_percent_of_their_mean_size": null}, "HSE06 against r²SCAN+rVV10": {"on_each_member's_sign": {"agree": 2, "disagree": 0}, "on_each_pair's_order": {"agree": 0, "disagree": 0, "too_close_to_tell": 1}, "mean_difference": 0.035, "mean_absolute_difference_as_percent_of_the_mean_size": 7.7, "mean_absolute_difference_in_changes_between_members_as_percent_of_their_mean_size": null}}}]}